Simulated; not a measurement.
{"property": "wetting of a surface by a metal: the energies of its first pseudomorphic layers", "metal": "Pt", "substrate": "Ag(111)", "series": ["Whole layers on Ag(111), by the metal", "Whole layers of Pt, by the substrate"], "slab": "The slab was cut from the bulk crystal, and its lowest 2 atoms are held. Its cell has 8 atoms.", "method": "Plane-wave PAW DFT, with a dipole correction, a 17×17 k-mesh and 0.15 eV of Gaussian smearing, from which the energies are extrapolated to none. r²SCAN+rVV10 (cutoff 570 eV) chose the structures. PBEsol (420 eV), rev-vdW-DF2 (420 eV) and RPBE (420 eV) relaxed those again wherever they give a value, with no wider search. Each of these has its own lattice constant. In the DFT code each final energy had a search for lower electronic states with collinear spins, which doesn't try every magnetic order. There is no spin–orbit, zero-point or thermal term, and no vibrations were calculated. The free atom is in each method's lowest state, which needn't be the real atom's.", "search": "Each layer has one atom in the face's smallest cell. It was relaxed from each deep hollow of the best stack so far. Each method then relaxed the best again from a shifted start with no symmetry, while the other places may be saddles. The buried layer began as the first, with its atom and the substrate's top one swapped. The face's smallest cell allows nothing with a longer period, such as a slightly denser or looser layer, a dislocation, a ripple, or an alloy or antiferromagnetic order within a layer, any of which could lie lower. The clean face is unreconstructed too, which favours wetting where the real one reconstructs.", "definitions": "A layer's energy is the best stack's with it less the best without it, for each atom, over the unstrained bulk metal. If the first is negative, a whole layer is lower than large islands on this bare surface, so the metal wets it in equilibrium. If it's positive, this pseudomorphic layer alone doesn't wet.", "known_errors": "This method missed our own mark against measurements. In r²SCAN+rVV10 the first layer's sign gave the observed growth in 29 of 35 pairs, and wrongly said 'wets' in 1 and 'does not wet' in 5, while guessing that metals alone are wetted gets 29. Most of the latter misses are cobalt's. Real growth needn't be in equilibrium, and no nitride or carbide was among those pairs. On twelve of their own faces, metals' layers, which should be zero, were within 0.04 eV of it (about 1% of their cohesive energies). The smallest cell can hold a layer that isn't stable. Growing a stack layer by layer can miss a lower one. ", "doubts": ["Some of these results are doubtful; see the notes after them."], "layers'_energies_over_the_bulk_metal_eV": {"layer 1": {"r²SCAN+rVV10": 0.26, "PBEsol": 0.28, "rev-vdW-DF2": 0.29, "RPBE": 0.34}, "layer 2": {"r²SCAN+rVV10": 0.36, "PBEsol": 0.31, "rev-vdW-DF2": 0.32, "RPBE": 0.34}, "layer 3": {"r²SCAN+rVV10": 0.0, "PBEsol": 0.01, "rev-vdW-DF2": 0.01, "RPBE": 0.03}}, "agreement_on_the_sign": {"layer 1": "all 4 methods agree", "layer 2": "all 4 methods agree", "layer 3": "too close to tell, as a value is within 0.04 eV of zero"}, "first_layer's_change_of_the_surface_energy_J_per_m2": {"r²SCAN+rVV10": 0.57, "PBEsol": 0.62, "rev-vdW-DF2": 0.64, "RPBE": 0.71}, "first_layer's_binding_against_free_atoms_eV": {"r²SCAN+rVV10": 5.85, "PBEsol": 6.14, "rev-vdW-DF2": 5.61, "RPBE": 4.49}, "first_layer_buried_under_the_substrate's_top_layer_over_lying_on_it_eV": {"r²SCAN+rVV10": -0.3, "PBEsol": -0.28, "rev-vdW-DF2": -0.29, "RPBE": -0.29}, "free_atom's_unpaired_electrons": {"r²SCAN+rVV10": 2.0, "PBEsol": 2.0, "rev-vdW-DF2": 2.0, "RPBE": 2.0}, "bulk_metal_cohesive_energy_eV": {"r²SCAN+rVV10": 6.11, "PBEsol": 6.41, "rev-vdW-DF2": 5.9, "RPBE": 4.83}, "in_r²SCAN+rVV10": {"surface_cell_ang": [[2.883, 0.0], [1.441, 2.497]], "bulk_metal": "fcc, with a = 3.926 Å", "principal_strains_of_the_layers_percent": {"against its own fcc (111)": [3.9, 3.9]}, "clean_slab": {"work_function_eV": 4.48}, "with 1 layer": {"neighbours_beneath_from_the_first_layer_up": ["3 Ag at 2.81 Å, and straight above Ag at a depth of 6.97 Å"], "top_layer's_other_places_over_this_one_eV": {"3 Ag at 2.82 Å, and straight above Ag at a depth of 4.62 Å": 0.01}, "bader_charges_from_the_first_layer_up_e": [-0.17], "Hirshfeld_moments_from_the_first_layer_up_muB": [0.0], "top_layer's_d_band_centre_within_-10_to_8_eV_of_the_Fermi_level_eV": -1.8, "work_function_eV": 5.83, "atoms_ang": ["Ag 1.441 0.832 2.000", "Ag 2.883 1.664 4.354", "Ag -0.002 -0.001 6.708", "Ag 1.437 0.830 9.067", "Ag 2.877 1.661 11.427", "Ag -0.007 -0.004 13.792", "Ag 1.433 0.827 16.152", "Ag 2.874 1.660 18.493", "Pt 4.316 2.492 20.761"]}, "with 2 layers": {"neighbours_beneath_from_the_first_layer_up": ["3 Ag at 2.82 Å, and straight above Ag at a depth of 6.97 Å", "3 Pt at 2.77 Å, and straight above Ag at a depth of 6.82 Å"], "top_layer's_other_places_over_this_one_eV": {"3 Pt at 2.77 Å, and straight above Ag at a depth of 4.50 Å": 0.03}, "bader_charges_from_the_first_layer_up_e": [-0.08, -0.04], "Hirshfeld_moments_from_the_first_layer_up_muB": [0.27, 0.34], "top_layer's_d_band_centre_within_-10_to_8_eV_of_the_Fermi_level_eV": -2.09, "work_function_eV": 5.79, "atoms_ang": ["Ag 1.441 0.832 2.000", "Ag 2.883 1.664 4.354", "Ag 0.000 0.000 6.704", "Ag 1.442 0.833 9.060", "Ag 2.884 1.666 11.415", "Ag 0.002 0.002 13.776", "Ag 1.444 0.834 16.132", "Ag 2.886 1.667 18.470", "Pt 4.328 2.499 20.749", "Pt 5.769 3.332 22.957"]}, "with 3 layers": {"neighbours_beneath_from_the_first_layer_up": ["1 Ag at 2.82 Å and 2 Ag at 2.83 Å, and straight above Ag at a depth of 6.98 Å", "3 Pt at 2.74 Å, and straight above Ag at a depth of 6.80 Å", "3 Pt at 2.75 Å, and straight above Ag at a depth of 6.64 Å"], "top_layer's_other_places_over_this_one_eV": {"3 Pt at 2.76 Å, and straight above Pt at a depth of 4.39 Å": 0.08}, "bader_charges_from_the_first_layer_up_e": [-0.12, 0.07, -0.06], "Hirshfeld_moments_from_the_first_layer_up_muB": [0.24, 0.52, 0.4], "top_layer's_d_band_centre_within_-10_to_8_eV_of_the_Fermi_level_eV": -2.17, "work_function_eV": 5.73, "atoms_ang": ["Ag 1.441 0.832 2.000", "Ag 2.883 1.664 4.354", "Ag 0.000 0.002 6.705", "Ag 1.441 0.836 9.063", "Ag 2.882 1.670 11.420", "Ag -0.002 0.008 13.783", "Ag 1.440 0.842 16.139", "Ag 2.881 1.676 18.483", "Pt 4.322 2.510 20.765", "Pt 5.764 3.343 22.942", "Pt 7.205 4.176 25.126"]}, "with the buried layer": {"top_atoms_ang": ["Ag -0.005 -0.003 13.797", "Ag 1.436 0.829 16.133", "Pt 2.877 1.661 18.430", "Ag 4.318 2.493 20.724"]}}, "notes_on_the_results": {"doubts": ["The program questioned the state or energy of the free atom in PBEsol (fractionally_occupied_shell) and the free atom in rev-vdW-DF2 (fractionally_occupied_shell)."]}, "run_times": ["r²SCAN+rVV10 relaxation of a bulk metal in the DFT code, 2 runs (1 atoms): 8 to 10 s each on 8 vCPUs (AMD EPYC).", "r²SCAN+rVV10 relaxation of a clean slab (8 atoms): 63 s on 16 vCPUs (AMD EPYC).", "r²SCAN+rVV10 relaxation of whole layers, with the search for lower states, in the DFT code, 8 runs (9 to 11 atoms): 254 to 1,438 s each on 8 vCPUs (AMD EPYC, Intel Xeon).", "r²SCAN+rVV10 relaxation of whole layers from a shifted start, with no symmetry, in the DFT code, 4 runs (9 to 11 atoms): 55 to 294 s each on 8 vCPUs (AMD EPYC).", "PBEsol relaxation of a bulk metal in the DFT code, 2 runs (1 atoms): 7 to 8 s each on 8 vCPUs (AMD EPYC).", "PBEsol relaxation of a clean slab (8 atoms): 5 s on 16 vCPUs (AMD EPYC).", "PBEsol relaxation of whole layers, with the search for lower states, in the DFT code, 4 runs (9 to 11 atoms): 89 to 318 s each on 8 vCPUs (AMD EPYC).", "PBEsol relaxation of whole layers from a shifted start, with no symmetry, in the DFT code, 4 runs (9 to 11 atoms): 41 to 102 s each on 8 vCPUs (AMD EPYC).", "rev-vdW-DF2 relaxation of a bulk metal in the DFT code, 2 runs (1 atoms): 6 to 9 s each on 8 vCPUs (AMD EPYC).", "rev-vdW-DF2 relaxation of a clean slab (8 atoms): 5 s on 16 vCPUs (AMD EPYC).", "rev-vdW-DF2 relaxation of whole layers, with the search for lower states, in the DFT code, 4 runs (9 to 11 atoms): 102 to 252 s each on 8 vCPUs (AMD EPYC).", "rev-vdW-DF2 relaxation of whole layers from a shifted start, with no symmetry, in the DFT code, 4 runs (9 to 11 atoms): 35 to 89 s each on 8 vCPUs (AMD EPYC).", "RPBE relaxation of a bulk metal in the DFT code, 2 runs (1 atoms): 8 s each on 8 vCPUs (AMD EPYC).", "RPBE relaxation of a clean slab (8 atoms): 5 s on 16 vCPUs (AMD EPYC).", "RPBE relaxation of whole layers, with the search for lower states, in the DFT code, 4 runs (9 to 11 atoms): 93 to 307 s each on 8 vCPUs (AMD EPYC).", "RPBE relaxation of whole layers from a shifted start, with no symmetry, in the DFT code, 4 runs (9 to 11 atoms): 52 to 295 s each on 8 vCPUs (AMD EPYC).", "r²SCAN+rVV10 single point of a clean slab, with the search for lower states, in the DFT code (8 atoms): 76 s on 16 vCPUs (AMD EPYC).", "r²SCAN+rVV10 states of a free atom in the DFT code (1 atoms): 323 s on 8 vCPUs (AMD EPYC).", "PBEsol single point of a clean slab, with the search for lower states, in the DFT code (8 atoms): 34 s on 16 vCPUs (AMD EPYC).", "PBEsol states of a free atom in the DFT code (1 atoms): 16 s on 8 vCPUs (AMD EPYC).", "rev-vdW-DF2 single point of a clean slab, with the search for lower states, in the DFT code (8 atoms): 40 s on 16 vCPUs (AMD EPYC).", "rev-vdW-DF2 states of a free atom in the DFT code (1 atoms): 41 s on 8 vCPUs (AMD EPYC).", "RPBE single point of a clean slab, with the search for lower states, in the DFT code (8 atoms): 42 s on 16 vCPUs (AMD EPYC).", "RPBE states of a free atom in the DFT code (1 atoms): 24 s on 8 vCPUs (AMD EPYC)."]}